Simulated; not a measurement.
{"material": "P-4m2 Ga₂AsP(100) [zincblende (110)] on Pnma SrZrO₃(010)", "family": "junctions of semiconductors and insulators", "design": {"substrate": "SrZrO3", "film": "Ga2AsP", "fit": 1}, "method": "One abrupt interface between two stoichiometric slabs in vacuum, at 0 K, with the film strained to the substrate. Indices are on the axes of each space group's standard setting. Each crystal was relaxed beforehand in r²SCAN+rVV10 in VASP. The learned potential PET-MAD ranked its faces and endings, and with D3 chose the arrangement, and but for magnetic metals and some other magnets set the film's thinning and inner displacements and each slab's far face, which DFT holds as they are. r²SCAN+rVV10 in our DFT code (PAW, 480 eV, dipole correction) relaxed up to 6 Å on each side of the interface, and the same atoms of each slab alone, for up to three pairs of endings. The values are those of the pair with the highest work of separation less the cost of its two cuts, which is the potential's less what the bare slabs gain in DFT. Band edges are those of the unstrained bulk crystals in HSE06, plus any spin–orbit shift from r²SCAN in VASP, lined up by the atoms' potentials in each slab's middle, and followed to the interface along any field there.", "check_against_measurements": {"summary": "The valence offsets were compared with published measurements on 103 pairs, whatever face was measured, and the conduction offsets on 40, many of them derived from measured gaps. They were 0.91 and 0.93 eV off (root mean square). Half of the valence offsets were within 0.38 eV, but 19 missed by over 1 eV, and the worst by 3.9 eV. Sorted afterwards, those with a face that is said to be made neutral by a partly filled plane, or with a warning of a field, did no better than predicting no change, and those with a gap of over 6 eV were about 1.2 eV off. The work and the dipole are unchecked. About a fifth of the library was added after this comparison: most of its magnets, ordered alloys and semimetals, every crystal of over 24 atoms, and those with Pr, Nd or a noble gas.", "properties": {"valence offset": {"bar": "missed, with a mean error in a change of 0.92 eV, against a bar of 0.35 and 1.76 for predicting no change", "least_change_taken_as_resolved": "0.95 eV"}, "conduction offset": {"bar": "missed, with a mean error in a change of 0.70 eV, against a bar of 0.35 and 1.42 for predicting no change", "least_change_taken_as_resolved": "0.95 eV"}}}, "warnings": ["Under this face, Ga₂AsP's ordered cell has planes with unlike shares of As and P, where a random alloy's are alike. So its bare levels and the values belong to this ordering and ending, and needn't be the alloy's.", "Ga₂AsP is a small ordered cell, which stands for a crystal whose mixed atoms are usually disordered. Its gap and band edges may differ from a random one's by a few tenths of an eV.", "Nothing tests how far the two crystals would react in time, or whether this interface could be grown. Other faces, endings or oxygen contents can give very different values."], "substrate": {"formula": "SrZrO3", "space_group": "Pnma", "lattice_lengths_A": [5.826, 8.203, 5.782], "face": "(010)", "cells_in_the_ending": 1, "outer_planes_before_relaxing": "O₂, Zr₂ at 0.3 Å, O₂ at 0.6 Å, Sr₂O₂ at 2.4 Å", "on_the_relaxed_bare_face": "each element's outermost atom lies at a depth of 0.0 Å for O, 0.3 Å for Zr and 2.1 Å for Sr", "hse06_gap_eV": 5.3, "r2scan_rvv10_gap_without_spin_orbit_coupling_eV": 4.28, "spin_orbit_coupling_included": true, "bare_ionisation_energy_eV": 6.74, "bare_electron_affinity_eV": 1.43}, "film": {"formula": "Ga2AsP", "space_group": "P-4m2", "lattice_lengths_A": [3.912, 3.912, 5.561], "face": "(100)", "cells_in_the_ending": 1, "outer_planes_before_relaxing": "GaP, GaAs at 2.0 Å", "on_the_relaxed_bare_face": "each element's outermost atom lies at a depth of 0.0 Å for P, 0.5 Å for Ga and 2.0 Å for As", "note": "The lattice lengths are the unstrained crystal's, and the bare levels the strained film's.", "hse06_gap_eV": 1.76, "r2scan_rvv10_gap_without_spin_orbit_coupling_eV": 1.45, "spin_orbit_coupling_included": true, "bare_ionisation_energy_eV": 5.45, "bare_electron_affinity_eV": 3.7}, "fit": "3 cells of Ga₂AsP(100) on 2 of SrZrO₃(010), with [001] along [001], in 67.4 Å² and 172 atoms; the film is strained by +4.0% and −0.7% in the plane and −1.1% along its normal", "values": {"valence_offset_eV": 3.41, "conduction_offset_eV": -0.13, "work_of_separation_J_per_m2": 1.0, "shortest_distance_across_A": 1.97, "interface_dipole_eV": 2.13, "alignment": "between types I and II, as the two conduction edges are nearly level"}, "standard_errors": {}, "definitions": {"valence_offset_eV": "The film's valence edge less the substrate's.", "conduction_offset_eV": "The film's conduction edge less the substrate's.", "work_of_separation_J_per_m2": "The energy to part the interface into two relaxed slabs, with the film still strained.", "shortest_distance_across_A": "The shortest distance between an atom of the substrate and one of the film.", "interface_dipole_eV": "How far joining raises the film's levels against the substrate's, from where a common vacuum level puts them."}, "search": ["the learned potential PET-MAD, with D3's dispersion, relaxed 64 placings of 4 pairs of endings, and has a work of separation of 0.98 J/m² for this one", "SrZrO₃ ends, before relaxing and in one cell of its face, in O₂, Zr₂ at 0.3 Å, O₂ at 0.6 Å, Sr₂O₂ at 2.4 Å", "Ga₂AsP ends, before relaxing and in one cell of its face, in GaP, GaAs at 2.0 Å", "Ga₂AsP's indices are on its ordered cell's axes, and its (100) is the (110) face of its parent zincblende"], "other_endings": ["in the same DFT with Ga₂AsP ending in GaAs, GaP at 2.0 Å, which ranks 0.16 J/m² behind: valence offset +2.80 eV, conduction offset −0.75 eV, dipole +1.49 eV and work of separation 0.84 J/m², with a bare ionisation energy of 5.43 eV for Ga₂AsP and Ga–O nearest across (its joined cell's furthest atom, of Ga, moved 0.70 Å)", "in the same DFT with SrZrO₃ ending in Sr₂O₂, O₂ at 1.7 Å, Zr₂ at 2.1 Å, O₂ at 2.4 Å, which ranks 0.20 J/m² behind: valence offset +2.67 eV, conduction offset −0.87 eV, dipole +2.85 eV and work of separation 0.80 J/m², with a bare ionisation energy of 5.28 eV for SrZrO₃ and Ga–O nearest across (its joined cell's furthest atom, of Ga, moved 0.88 Å)"], "bonding": "shortest distance across 1.97 Å (Ga–O, the film's atom first); contacts within 1.17 times their covalent radii and 0.7 Å of both atoms' shortest: Ga–O 4.5 per nm² at 1.97–2.00 Å, P–Zr 4.5 per nm² at 2.64–3.03 Å", "structure": {"cell_A": [[5.782, 0.0, 0.0], [0.0, 11.652, 0.0], [0.0, 0.0, 56.0]], "symbols": "Sr Sr O O O O Zr Zr O O Sr Sr O O O O Zr Zr O O Sr Sr O O O O Zr Zr O O Sr Sr O O O O Zr Zr O O Sr Sr O O O O Zr Zr O O Sr Sr O O O O Zr Zr O O Sr Sr O O O O Zr Zr O O Sr Sr O O O O Zr Zr O O Sr Sr O O O O Zr Zr O O Sr Sr O O O O Zr Zr O O Ga As Ga P Ga As Ga P Ga As Ga P Ga As Ga P Ga As Ga P Ga As Ga P Ga As Ga P Ga As Ga P Ga As Ga P Ga As Ga P Ga As Ga P Ga As Ga P Ga As Ga P Ga As Ga P Ga As Ga P Ga As Ga P Ga As Ga P Ga As Ga P", "substrate_atoms": 100, "positions_from_the_learned_potential_A": [[3.01, 0.24, 7.02], [5.67, 3.15, 7.03], [3.27, 2.74, 6.88], [5.4, 5.65, 6.88], [1.16, 1.74, 8.62], [1.73, 4.65, 8.62], [0.01, 0.02, 8.88], [2.88, 2.93, 8.88], [4.62, 4.08, 9.18], [4.06, 1.17, 9.18], [2.91, 5.64, 10.99], [5.76, 2.73, 10.99], [2.48, 3.03, 10.97], [0.41, 0.12, 10.97], [4.12, 1.24, 12.7], [4.55, 4.15, 12.7], [2.89, 2.91, 13.01], [0.0, 0.0, 13.01], [1.66, 4.59, 13.32], [1.23, 1.67, 13.32], [2.86, 0.18, 15.06], [0.04, 3.09, 15.06], [3.31, 2.81, 15.06], [5.36, 5.72, 15.06], [1.23, 1.67, 16.8], [1.66, 4.59, 16.8], [0.0, 0.0, 17.11], [2.89, 2.91, 17.11], [4.55, 4.15, 17.43], [4.12, 1.24, 17.43], [2.93, 5.65, 19.16], [5.75, 2.74, 19.16], [2.47, 3.02, 19.16], [0.42, 0.11, 19.16], [4.15, 1.27, 20.99], [4.51, 4.2, 20.83], [2.87, 2.91, 21.18], [0.02, 11.61, 21.2], [1.59, 4.55, 21.48], [1.26, 1.63, 21.5], [2.93, 0.02, 23.21], [0.0, 3.07, 23.21], [3.34, 3.22, 23.2], [5.3, 5.77, 23.31], [1.43, 1.51, 24.49], [1.48, 4.39, 24.77], [0.07, 0.14, 25.13], [2.87, 2.89, 25.09], [4.45, 4.08, 25.83], [4.27, 1.41, 24.95], [3.01, 6.06, 7.02], [5.67, 8.98, 7.03], [3.27, 8.56, 6.88], [5.4, 11.47, 6.88], [1.16, 7.56, 8.62], [1.73, 10.48, 8.62], [0.01, 5.85, 8.88], [2.88, 8.76, 8.88], [4.62, 9.91, 9.18], [4.06, 7.0, 9.18], [2.91, 11.47, 10.99], [5.76, 8.55, 10.99], [2.48, 8.86, 10.97], [0.41, 5.94, 10.97], [4.12, 7.06, 12.7], [4.55, 9.98, 12.7], [2.89, 8.74, 13.01], [0.0, 5.83, 13.01], [1.66, 10.41, 13.32], [1.23, 7.5, 13.32], [2.86, 6.0, 15.06], [0.04, 8.92, 15.06], [3.31, 8.63, 15.06], [5.36, 11.54, 15.06], [1.23, 7.5, 16.8], [1.66, 10.41, 16.8], [0.0, 5.83, 17.11], [2.89, 8.74, 17.11], [4.55, 9.98, 17.43], [4.12, 7.06, 17.43], [2.93, 11.47, 19.16], [5.75, 8.56, 19.16], [2.47, 8.85, 19.16], [0.42, 5.93, 19.16], [4.14, 7.09, 20.9], [4.51, 10.0, 20.83], [2.9, 8.73, 21.21], [5.77, 5.81, 21.2], [1.65, 10.36, 21.47], [1.27, 7.45, 21.56], [2.83, 5.92, 23.23], [0.09, 8.81, 23.31], [3.37, 8.72, 23.38], [5.36, 11.3, 23.2], [1.47, 7.3, 24.91], [1.54, 10.28, 24.81], [0.1, 5.82, 25.3], [2.85, 8.84, 25.37], [4.36, 10.32, 25.93], [4.4, 7.3, 25.9], [2.47, 9.1, 48.39], [3.68, 11.04, 49.12], [5.03, 11.04, 47.05], [0.64, 9.1, 46.92], [2.07, 9.1, 44.99], [3.57, 11.04, 45.04], [5.03, 11.04, 43.08], [0.65, 9.1, 43.08], [2.05, 9.12, 41.15], [3.54, 11.06, 41.15], [5.03, 11.04, 39.21], [0.65, 9.1, 39.21], [2.05, 9.12, 37.28], [3.54, 11.06, 37.28], [5.03, 11.04, 35.34], [0.65, 9.1, 35.34], [2.05, 9.12, 33.41], [3.54, 11.06, 33.41], [5.03, 11.1, 31.47], [0.61, 9.13, 31.56], [2.03, 9.11, 29.7], [3.48, 11.05, 29.55], [5.06, 10.76, 27.75], [0.92, 9.08, 27.69], [2.47, 5.22, 48.39], [3.68, 7.16, 49.12], [5.03, 7.16, 47.05], [0.64, 5.22, 46.92], [2.07, 5.22, 44.99], [3.57, 7.16, 45.04], [5.03, 7.16, 43.08], [0.65, 5.22, 43.08], [2.05, 5.24, 41.15], [3.54, 7.18, 41.15], [5.03, 7.16, 39.21], [0.65, 5.22, 39.21], [2.05, 5.24, 37.28], [3.54, 7.18, 37.28], [5.03, 7.16, 35.34], [0.65, 5.22, 35.34], [2.05, 5.24, 33.41], [3.54, 7.18, 33.41], [5.06, 7.16, 31.5], [0.65, 5.22, 31.51], [2.11, 5.27, 29.63], [3.55, 7.23, 29.6], [5.13, 7.34, 27.76], [0.67, 5.35, 27.81], [2.47, 1.33, 48.39], [3.68, 3.28, 49.12], [5.03, 3.27, 47.05], [0.64, 1.33, 46.92], [2.07, 1.33, 44.99], [3.57, 3.28, 45.04], [5.03, 3.27, 43.08], [0.65, 1.34, 43.08], [2.05, 1.36, 41.15], [3.54, 3.3, 41.15], [5.03, 3.27, 39.21], [0.65, 1.34, 39.21], [2.05, 1.36, 37.28], [3.54, 3.3, 37.28], [5.03, 3.27, 35.34], [0.65, 1.34, 35.34], [2.05, 1.36, 33.41], [3.54, 3.3, 33.41], [5.0, 3.28, 31.41], [0.66, 1.36, 31.46], [1.98, 1.35, 29.45], [3.49, 3.28, 29.42], [5.14, 3.45, 27.57], [0.54, 1.33, 27.55]], "relaxed_positions_A": [[3.01, 0.24, 7.02], [5.67, 3.15, 7.03], [3.27, 2.74, 6.88], [5.4, 5.65, 6.88], [1.16, 1.74, 8.62], [1.73, 4.65, 8.62], [0.01, 0.02, 8.88], [2.88, 2.93, 8.88], [4.62, 4.08, 9.18], [4.06, 1.17, 9.18], [2.91, 5.64, 10.99], [5.76, 2.73, 10.99], [2.48, 3.03, 10.97], [0.41, 0.12, 10.97], [4.12, 1.24, 12.7], [4.55, 4.15, 12.7], [2.89, 2.91, 13.01], [0.0, 0.0, 13.01], [1.66, 4.59, 13.32], [1.23, 1.67, 13.32], [2.86, 0.18, 15.06], [0.04, 3.09, 15.06], [3.31, 2.81, 15.06], [5.36, 5.72, 15.06], [1.23, 1.67, 16.8], [1.66, 4.59, 16.8], [0.0, 0.0, 17.11], [2.89, 2.91, 17.11], [4.55, 4.15, 17.43], [4.12, 1.24, 17.43], [2.93, 5.65, 19.16], [5.75, 2.74, 19.16], [2.47, 3.02, 19.16], [0.42, 0.11, 19.16], [4.15, 1.27, 20.99], [4.52, 4.2, 20.83], [2.87, 2.91, 21.19], [0.02, 11.61, 21.2], [1.59, 4.56, 21.46], [1.26, 1.64, 21.5], [2.94, 0.01, 23.22], [-0.0, 3.05, 23.21], [3.33, 3.23, 23.2], [5.3, 5.77, 23.31], [1.45, 1.5, 24.5], [1.48, 4.39, 24.77], [0.08, 0.13, 25.13], [2.87, 2.88, 25.11], [4.45, 4.1, 25.84], [4.3, 1.42, 24.95], [3.01, 6.06, 7.02], [5.67, 8.98, 7.03], [3.27, 8.56, 6.88], [5.4, 11.47, 6.88], [1.16, 7.56, 8.62], [1.73, 10.48, 8.62], [0.01, 5.85, 8.88], [2.88, 8.76, 8.88], [4.62, 9.91, 9.18], [4.06, 7.0, 9.18], [2.91, 11.47, 10.99], [5.76, 8.55, 10.99], [2.48, 8.86, 10.97], [0.41, 5.94, 10.97], [4.12, 7.06, 12.7], [4.55, 9.98, 12.7], [2.89, 8.74, 13.01], [0.0, 5.83, 13.01], [1.66, 10.41, 13.32], [1.23, 7.5, 13.32], [2.86, 6.0, 15.06], [0.04, 8.92, 15.06], [3.31, 8.63, 15.06], [5.36, 11.54, 15.06], [1.23, 7.5, 16.8], [1.66, 10.41, 16.8], [0.0, 5.83, 17.11], [2.89, 8.74, 17.11], [4.55, 9.98, 17.43], [4.12, 7.06, 17.43], [2.93, 11.47, 19.16], [5.75, 8.56, 19.16], [2.47, 8.85, 19.16], [0.42, 5.93, 19.16], [4.14, 7.09, 20.9], [4.52, 9.99, 20.84], [2.91, 8.73, 21.22], [5.77, 5.81, 21.2], [1.67, 10.37, 21.46], [1.28, 7.46, 21.56], [2.82, 5.91, 23.23], [0.09, 8.8, 23.33], [3.36, 8.72, 23.38], [5.38, 11.3, 23.2], [1.47, 7.29, 24.91], [1.54, 10.27, 24.81], [0.1, 5.81, 25.29], [2.86, 8.83, 25.38], [4.35, 10.33, 25.93], [4.39, 7.31, 25.9], [2.45, 9.12, 48.41], [3.66, 11.06, 49.14], [5.01, 11.06, 47.07], [0.62, 9.12, 46.94], [2.05, 9.12, 45.01], [3.55, 11.06, 45.06], [5.01, 11.06, 43.1], [0.63, 9.12, 43.1], [2.03, 9.14, 41.16], [3.52, 11.08, 41.16], [5.01, 11.06, 39.23], [0.63, 9.12, 39.23], [2.03, 9.14, 37.29], [3.52, 11.08, 37.3], [5.01, 11.06, 35.36], [0.63, 9.12, 35.36], [2.03, 9.14, 33.43], [3.52, 11.08, 33.43], [5.01, 11.11, 31.48], [0.59, 9.15, 31.56], [2.01, 9.12, 29.7], [3.47, 11.06, 29.57], [5.04, 10.79, 27.75], [0.89, 9.1, 27.68], [2.45, 5.23, 48.41], [3.66, 7.18, 49.14], [5.01, 7.18, 47.07], [0.62, 5.23, 46.94], [2.05, 5.24, 45.01], [3.55, 7.18, 45.06], [5.01, 7.17, 43.1], [0.63, 5.24, 43.1], [2.03, 5.26, 41.16], [3.52, 7.2, 41.16], [5.01, 7.17, 39.23], [0.63, 5.24, 39.23], [2.03, 5.26, 37.29], [3.52, 7.2, 37.3], [5.01, 7.17, 35.36], [0.63, 5.24, 35.36], [2.03, 5.26, 33.43], [3.52, 7.2, 33.43], [5.04, 7.18, 31.51], [0.63, 5.24, 31.52], [2.1, 5.28, 29.66], [3.54, 7.24, 29.6], [5.12, 7.34, 27.75], [0.68, 5.37, 27.83], [2.45, 1.35, 48.41], [3.66, 3.29, 49.14], [5.01, 3.29, 47.07], [0.62, 1.35, 46.94], [2.05, 1.35, 45.01], [3.55, 3.29, 45.06], [5.01, 3.29, 43.1], [0.63, 1.35, 43.1], [2.03, 1.37, 41.16], [3.52, 3.31, 41.16], [5.01, 3.29, 39.23], [0.63, 1.35, 39.23], [2.03, 1.37, 37.29], [3.52, 3.31, 37.3], [5.01, 3.29, 35.36], [0.63, 1.35, 35.36], [2.03, 1.37, 33.43], [3.52, 3.31, 33.43], [4.99, 3.29, 31.43], [0.64, 1.37, 31.47], [1.95, 1.35, 29.46], [3.47, 3.3, 29.43], [5.13, 3.47, 27.58], [0.5, 1.34, 27.58]], "largest_force_eV_per_A": 0.06}, "run_times": ["structure search with the learned potential PET-MAD and D3 (172 atoms): 525 s on 16 vCPUs (AMD EPYC).", "r²SCAN+rVV10 potentials and edges of a bulk crystal in our DFT code, 2 runs (4 to 20 atoms): 7 s each on 16 vCPUs (AMD EPYC, Intel Xeon).", "HSE06 band edges of a bulk crystal in our DFT code (20 atoms): 8 s on 60 vCPUs (AMD EPYC).", "HSE06 band edges of a bulk crystal in our DFT code (4 atoms): 6 s on 16 vCPUs (AMD EPYC).", "r²SCAN+rVV10 relaxation of a slab in our DFT code, 7 runs (72 to 172 atoms): 56 to 1,008 s each on 16 vCPUs (AMD EPYC).", "r²SCAN+rVV10 single point of a slab in our DFT code, 7 runs (72 to 172 atoms): 50 to 276 s each on 16 vCPUs (AMD EPYC)."]}